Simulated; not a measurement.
{"formula": "K2AlP2S7", "space_group": "C2/m", "property": "orbital make-up of the electronic states", "method": {"name": "r²SCAN+rVV10, with Löwdin's projections of the states", "program": "our DFT code", "known_error": "In our tests on 61 crystals, our DFT code and VASP agreed within 0.05 eV on a centre and 1 point on a share nine times in ten, but another choice of orbitals often changes a share by 10 to 60% of itself, and typically moves a centre by 0.1 eV, or by 0.3 for an early metal's d and 0.7 for a metal's p."}, "notes": ["Our DFT code projects the states on free atoms' orbitals, made orthogonal by Löwdin's method, and our own script averages over energy, so counts and shares are approximate.", "A shell's centre is the mean energy of the middle 80% of its filled states, over all its element's atoms, and its marks are the means around their 10% and 90% points. Its count includes its share of the bonds, so a formally empty shell has one too.", "Energies are from the valence-band top, and states are counted down to −17 eV. A shell may have gaps between its marks, so its centre is a mean and needn't be a level. Weight in a distant band can pull a mark far out, and the centre too.", "The shares of the highest filled and the lowest empty state are means over any states that are degenerate with them. Those within 0.3 eV can differ, since a flatter band nearby can outweigh that state.", "The remaining notes are on the crystal's structure and ground state.", "The gap in r²SCAN+rVV10 is typically 20 to 30% too narrow, by our tests."], "caution": "Some of these results are doubtful; see the notes after them.", "values": {"filled_shells": {"K 3p": {"electrons_per_atom": 6.0, "centre_eV": -13.02, "lower_mark_eV": -13.3, "upper_mark_eV": -12.7}, "Al 3p": {"electrons_per_atom": 1.7, "centre_eV": null, "lower_mark_eV": null, "upper_mark_eV": -2.3}, "P 3p": {"electrons_per_atom": 2.9, "centre_eV": null, "lower_mark_eV": null, "upper_mark_eV": -3.3}, "S 3p": {"electrons_per_atom": 4.7, "centre_eV": -2.45, "lower_mark_eV": -6.0, "upper_mark_eV": -0.6}}, "shares_within_0.3_eV_of_the_valence_band_top_percent": {"S 3p": 97, "P 3p": 1, "the rest": 2}, "shares_within_0.3_eV_of_the_conduction_band_bottom_percent": {"S 3p": 40, "P 3p": 11, "Al 3p": 2, "the rest": 47}, "shares_of_the_highest_filled_state_percent": {"S 3p": 97, "P 3p": 1, "the rest": 2}, "shares_of_the_lowest_empty_state_percent": {"S 3p": 38, "P 3p": 11, "Al 3p": 2, "the rest": 49}}, "structure": {"cell": {"a": 14.293, "b": 10.268, "c": 8.432, "beta": 110.07}, "sites": [["K", "8j", 0.1686, 0.2195, 0.66], ["Al", "4g", 0, 0.3158, 0], ["P", "4i", 0.0597, 0, 0.9419], ["P", "4i", 0.3924, 0, 0.6907], ["S", "4i", 0.0053, 0, 0.6922], ["S", "4i", 0.2687, 0, 0.4884], ["S", "4i", 0.3719, 0, 0.9266], ["S", "8j", 0.0268, 0.3328, 0.2925], ["S", "8j", 0.137, 0.1666, 0.0401]], "relaxed_in": "r²SCAN+rVV10", "starting_structure": "a guess, made by putting other elements into another crystal's structure, and relaxing or resizing it with learned potentials"}, "ground_state": {"method": "r²SCAN+rVV10", "program": "our DFT code", "energy_above_hull_meV_per_atom": 0, "magnetic_order": "none"}, "notes_on_the_results": {"notes": ["Part of Al 3p lies far down, among the s bands, which pull its lower mark down to −14.7 eV, and can pull its centre too, which comes out at −6.97 eV, so neither is given as a value.", "Part of P 3p lies far down, among the s bands, which pull its lower mark down to −13.2 eV, and can pull its centre too, which comes out at −7.41 eV, so neither is given as a value.", "The highest energy at which K 3p holds most of the states is −12.81 eV, with no empty range between that and the next filled states.", "The rest of the states lies in shells that aren't named, such as most elements' outer s, or in no orbital, as between the atoms. At the conduction-band bottom it is so large that the named shells are a poor description. Most metals' empty p shells aren't projected on, so their neighbours' counts and shares take in part of that weight."]}, "run_times": {"this_property": ["Our DFT code, r²SCAN+rVV10 single point with density of states (24 atoms, 36 k-points, 7×7×7 k-mesh for the density of states): 35 s on 16 vCPUs (AMD EPYC)."]}}